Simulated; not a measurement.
{"material": "F-43m GaP(110) on P-4m2 Ga₂AsP(100) [zincblende (110)]", "family": "junctions of semiconductors and insulators", "design": {"substrate": "Ga2AsP", "film": "GaP", "fit": 1}, "method": "One abrupt interface between two stoichiometric slabs in vacuum, at 0 K, with the film strained to the substrate. Indices are on the axes of each space group's standard setting. Each crystal was relaxed beforehand in r²SCAN+rVV10 in VASP. The learned potential PET-MAD ranked its faces and endings, and with D3 chose the arrangement, and but for magnetic metals and some other magnets set the film's thinning and inner displacements and each slab's far face, which DFT holds as they are. r²SCAN+rVV10 in our DFT code (PAW, 480 eV, dipole correction) relaxed up to 6 Å on each side of the interface, and the same atoms of each slab alone, for up to three pairs of endings. The values are those of the pair with the highest work of separation less the cost of its two cuts, which is the potential's less what the bare slabs gain in DFT. Band edges are those of the unstrained bulk crystals in HSE06, plus any spin–orbit shift from r²SCAN in VASP, lined up by the atoms' potentials in each slab's middle, and followed to the interface along any field there.", "check_against_measurements": {"summary": "The valence offsets were compared with published measurements on 103 pairs, whatever face was measured, and the conduction offsets on 40, many of them derived from measured gaps. They were 0.91 and 0.93 eV off (root mean square). Half of the valence offsets were within 0.38 eV, but 19 missed by over 1 eV, and the worst by 3.9 eV. Sorted afterwards, those with a face that is said to be made neutral by a partly filled plane, or with a warning of a field, did no better than predicting no change, and those with a gap of over 6 eV were about 1.2 eV off. The work and the dipole are unchecked. About a fifth of the library was added after this comparison: most of its magnets, ordered alloys and semimetals, every crystal of over 24 atoms, and those with Pr, Nd or a noble gas.", "properties": {"valence offset": {"bar": "missed, with a mean error in a change of 0.92 eV, against a bar of 0.35 and 1.76 for predicting no change", "least_change_taken_as_resolved": "0.95 eV"}, "conduction offset": {"bar": "missed, with a mean error in a change of 0.70 eV, against a bar of 0.35 and 1.42 for predicting no change", "least_change_taken_as_resolved": "0.95 eV"}}}, "known_limit": "Our DFT code often warns that a k-mesh, which is shifted off Γ, lacks the crystal's symmetry. For 107 bulk crystals with that warning, the HSE06 gaps were within 0.1 eV of VASP's. Its effect on the slabs is untested.", "warnings": ["Under this face, Ga₂AsP's ordered cell has planes with unlike shares of As and P, where a random alloy's are alike. So its bare levels and the values belong to this ordering and ending, and needn't be the alloy's.", "Ga₂AsP is a small ordered cell, which stands for a crystal whose mixed atoms are usually disordered. Its gap and band edges may differ from a random one's by a few tenths of an eV.", "Nothing tests how far the two crystals would react in time, or whether this interface could be grown. Other faces, endings or oxygen contents can give very different values."], "substrate": {"formula": "Ga2AsP", "space_group": "P-4m2", "lattice_lengths_A": [3.912, 3.912, 5.561], "face": "(100)", "cells_in_the_ending": 1, "outer_planes_before_relaxing": "GaP, GaAs at 2.0 Å", "on_the_relaxed_bare_face": "each element's outermost atom lies at a depth of 0.0 Å for P, 0.5 Å for Ga and 2.1 Å for As", "hse06_gap_eV": 1.76, "r2scan_rvv10_gap_without_spin_orbit_coupling_eV": 1.45, "spin_orbit_coupling_included": true, "bare_ionisation_energy_eV": 5.4, "bare_electron_affinity_eV": 3.64}, "film": {"formula": "GaP", "space_group": "F-43m", "lattice_lengths_A": [5.434, 5.434, 5.434], "face": "(110)", "cells_in_the_ending": 1, "outer_planes_before_relaxing": "GaP, GaP at 1.9 Å", "on_the_relaxed_bare_face": "each element's outermost atom lies at a depth of 0.0 Å for P and 0.6 Å for Ga", "note": "The lattice lengths are the unstrained crystal's, and the bare levels the strained film's.", "hse06_gap_eV": 2.21, "r2scan_rvv10_gap_without_spin_orbit_coupling_eV": 1.79, "spin_orbit_coupling_included": true, "bare_ionisation_energy_eV": 5.8, "bare_electron_affinity_eV": 3.59}, "fit": "1 cell of GaP(110) on 1 of Ga₂AsP(100), with [1-10] along [010], in 21.8 Å² and 44 atoms; the film is strained by +2.3% and +1.8% in the plane and −0.9% along its normal", "values": {"valence_offset_eV": -0.37, "conduction_offset_eV": 0.08, "work_of_separation_J_per_m2": 2.07, "shortest_distance_across_A": 2.35, "interface_dipole_eV": 0.03, "alignment": "between types I and II, as the two conduction edges are nearly level"}, "standard_errors": {}, "definitions": {"valence_offset_eV": "The film's valence edge less the substrate's.", "conduction_offset_eV": "The film's conduction edge less the substrate's.", "work_of_separation_J_per_m2": "The energy to part the interface into two relaxed slabs, with the film still strained.", "shortest_distance_across_A": "The shortest distance between an atom of the substrate and one of the film.", "interface_dipole_eV": "How far joining raises the film's levels against the substrate's, from where a common vacuum level puts them."}, "search": ["the learned potential PET-MAD, with D3's dispersion, relaxed 32 placings of 2 pairs of endings, and has a work of separation of 2.02 J/m² for this one", "Ga₂AsP ends, before relaxing and in one cell of its face, in GaP, GaAs at 2.0 Å", "GaP ends, before relaxing and in one cell of its face, in GaP, GaP at 1.9 Å", "Ga₂AsP's indices are on its ordered cell's axes, and its (100) is the (110) face of its parent zincblende"], "other_endings": ["in the same DFT with Ga₂AsP ending in GaAs, GaP at 2.0 Å, which ranks 0.18 J/m² behind: valence offset −0.37 eV, conduction offset +0.08 eV, dipole +0.04 eV and work of separation 1.89 J/m², with a bare ionisation energy of 5.39 eV for Ga₂AsP and P–Ga nearest across (its joined cell's furthest atom, of Ga, moved 0.06 Å)"], "bonding": "shortest distance across 2.35 Å (P–Ga, the film's atom first); contacts within 1.17 times their covalent radii and 0.7 Å of both atoms' shortest: P–Ga 4.6 per nm² at 2.35 Å, Ga–P 4.6 per nm² at 2.37 Å", "structure": {"cell_A": [[3.912, 0.0, 0.0], [0.0, 5.561, 0.0], [0.0, 0.0, 56.0]], "symbols": "Ga As Ga P Ga As Ga P Ga As Ga P Ga As Ga P Ga As Ga P Ga As Ga P Ga P Ga P Ga P Ga P Ga P Ga P Ga P Ga P Ga P Ga P", "substrate_atoms": 24, "positions_from_the_learned_potential_A": [[1.96, 4.55, 8.26], [0.0, 0.17, 7.53], [0.01, 1.43, 9.65], [1.96, 2.78, 9.8], [1.96, 4.15, 11.75], [0.0, 0.04, 11.69], [0.0, 1.44, 13.67], [1.96, 2.78, 13.67], [1.96, 4.12, 15.63], [0.0, 0.0, 15.63], [0.0, 1.44, 17.59], [1.96, 2.78, 17.59], [1.96, 4.12, 19.54], [0.0, 0.0, 19.54], [0.0, 1.44, 21.5], [1.96, 2.78, 21.5], [1.96, 4.12, 23.46], [0.0, 0.0, 23.46], [3.91, 1.43, 25.42], [1.95, 2.77, 25.4], [1.95, 4.12, 27.35], [3.91, 5.56, 27.38], [3.91, 1.43, 29.35], [1.95, 2.78, 29.3], [3.9, 1.8, 47.89], [1.94, 2.92, 48.47], [1.95, 4.2, 46.46], [3.9, 0.0, 46.4], [3.9, 1.43, 44.48], [1.94, 2.81, 44.51], [1.94, 4.19, 42.6], [3.9, 0.0, 42.6], [3.9, 1.41, 40.69], [1.94, 2.79, 40.7], [1.94, 4.19, 38.79], [3.9, 0.0, 38.79], [3.9, 1.41, 36.89], [1.94, 2.79, 36.89], [1.94, 4.2, 34.99], [3.9, 0.0, 35.0], [3.9, 1.42, 33.11], [1.95, 2.79, 33.09], [1.95, 4.2, 31.19], [3.91, 0.0, 31.22]], "relaxed_positions_A": [[1.96, 4.55, 8.26], [0.0, 0.17, 7.53], [0.01, 1.43, 9.65], [1.96, 2.78, 9.8], [1.96, 4.15, 11.75], [0.0, 0.04, 11.69], [0.0, 1.44, 13.67], [1.96, 2.78, 13.67], [1.96, 4.12, 15.63], [0.0, 0.0, 15.63], [0.0, 1.44, 17.59], [1.96, 2.78, 17.59], [1.96, 4.12, 19.54], [0.0, 0.0, 19.54], [0.0, 1.44, 21.5], [1.96, 2.78, 21.5], [1.96, 4.12, 23.46], [0.0, 0.0, 23.46], [3.91, 1.43, 25.42], [1.95, 2.77, 25.4], [1.95, 4.12, 27.35], [3.91, 5.56, 27.38], [3.91, 1.43, 29.35], [1.95, 2.78, 29.3], [3.9, 1.8, 47.89], [1.94, 2.92, 48.47], [1.95, 4.2, 46.46], [3.9, 0.0, 46.4], [3.9, 1.43, 44.48], [1.94, 2.81, 44.51], [1.94, 4.19, 42.6], [3.9, 0.0, 42.6], [3.9, 1.41, 40.69], [1.94, 2.79, 40.7], [1.94, 4.19, 38.79], [3.9, 0.0, 38.79], [3.9, 1.41, 36.89], [1.94, 2.79, 36.89], [1.94, 4.2, 34.99], [3.9, 0.0, 35.0], [3.9, 1.42, 33.11], [1.95, 2.79, 33.09], [1.95, 4.2, 31.19], [3.91, 0.0, 31.22]], "largest_force_eV_per_A": 0.057}, "run_times": ["structure search with the learned potential PET-MAD and D3 (44 atoms): 94 s on 16 vCPUs (AMD EPYC).", "r²SCAN+rVV10 potentials and edges of a bulk crystal in our DFT code, 2 runs (2 to 4 atoms): 3 to 7 s each on 16 vCPUs (AMD EPYC, Intel Xeon).", "HSE06 band edges of a bulk crystal in our DFT code, 2 runs (2 to 4 atoms): 6 to 8 s each on 16 vCPUs (AMD EPYC, Intel Xeon).", "r²SCAN+rVV10 relaxation of a slab in our DFT code, 5 runs (20 to 44 atoms): 26 to 49 s each on 16 vCPUs (AMD EPYC, Intel Xeon).", "r²SCAN+rVV10 single point of a slab in our DFT code, 5 runs (20 to 44 atoms): 13 to 45 s each on 16 vCPUs (AMD EPYC)."]}